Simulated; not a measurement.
{"subject": "Segregation of Be to the Σ3 (111)[1-10] symmetric tilt boundary of Mo (bcc)", "series": ["Guests at the Σ3 (111)[1-10] symmetric tilt boundary of Mo (bcc), in which the guest changes", "Be at the grain boundaries of Mo (bcc), in which the boundary changes", "Be at the Σ3 (111)[1-10] symmetric tilt boundary of bcc metals, in which the host changes"], "method": "Plane-wave PAW r²SCAN, at a cutoff of 450 eV, with no spin–orbit coupling, zero-point energy or entropy. The periodic cell has 120 sites and one guest for every 0.69 nm² of the boundary, 8.9 Å from its images. Its size is fixed, and its second boundary, whose atoms are held, is 13.9 Å away. The learned potential PET-MAD proposed forms at the boundary from 66 starts. r²SCAN relaxed 7 of those forms, mostly the likeliest to be lowest. The perfect crystal, in a cell of 128 sites, was searched likewise. The starts had the guest both on sites and in holes, and an atom that it replaces goes to the perfect crystal. One of the forms at the boundary came instead from our search for this guest's hops. The boundary has more symmetry than the whole cell, so some of the forms that were relaxed may be near copies. Only the lowest of any that match is listed. A guest beside a vacancy wasn't tried, and a large one may lie lower there. Relaxations ran to 0.015 eV/Å, looser than the program's default, on 6 k-points with a Gaussian smearing of 0.25 eV. Each energy is a single point on 30 k-points, at a smearing of 0.15 eV, with a search for lower electronic states, extrapolated to no smearing. In those the program solves a few k-points and interpolates to the rest, which isn't its default, and the search's trials take a coarser mesh. The other cells' meshes are about as dense. The other methods are such single points on r²SCAN's lowest structures, scaled to their own volume of Mo: PBEsol (300 eV, lengths × 0.9932) and RPBE (300 eV, lengths × 1.008). Neighbours are an element's atoms up to 1.25 times as far as its nearest. A segregation energy is a form's energy less that of the guest's lowest form in the perfect crystal, so a negative one means that the boundary binds it. Whether the guest would dissolve or precipitate isn't tested.", "known_errors": "In our tests on 14 cases in metals, twice the area moved the lowest segregation energy by 0.04 eV on average (6% of the mean size, and at most 0.20 eV), and the change in the work of separation by 0.05 eV on average (5% of the mean size, and at most 0.39 eV). Harder searches on other potentials found a form over 0.05 eV lower, in the bulk or at the boundary, in none of 40 random cases, and on the faces in 1 of 40.", "lab_check": "This sort missed its lab check, of segregation energies in metals. Differences between guests' enthalpies in one metal were off by 0.43 eV, or 139% of their measured size. The median of three of our higher-energy boundaries stood for a polycrystal. Ours is the lowest site's energy at 0 K, while a measurement is made hot, and averages over many sites.", "clean_boundary": {"method": "r²SCAN", "crystal": "bcc", "sigma": 3, "disorientation_deg": 60.0, "energy_J_m2": 2.026, "excess_volume_A": 0.26, "work_of_separation_J_m2": 4.41, "roomiest_hole_radius_A": 2.1, "roomiest_hole_radius_in_the_bulk_A": 1.76, "repeat_in_coincidence_cells": 1, "found_by": "A search of 2,861 trials on interatomic potentials, ranked by the learned PET-MAD, varied the grains' slide, the boundary's number of atoms and its repeat, at the crystal's composition. r²SCAN relaxed the lowest candidates, and this is the lowest of those that ended soundly, or the simplest that ties with it. Another form lies within 3% of its energy."}, "doubts": ["Some of these results are doubtful; see the notes after them."], "in_the_perfect_crystal": [{"form": "in place of Mo", "r²SCAN": {"site_without_the_guest": {"neighbours": "14 Mo at a mean 2.91 Å", "Voronoi_volume_A3": 15.6}, "guest_to_neighbours_A": {"Mo": [2.73, 2.73, 2.73, 2.73, 2.73, 2.73, 2.73, 2.73, 3.09, 3.09, 3.1, 3.1, 3.1, 3.1]}, "guest_Voronoi_volume_A3": 15.4, "largest_move_of_the_host_A": 0.06, "guest_Bader_charge_e": 0.71}}], "at_the_boundary": [{"form": "interstitial, on the plane", "r²SCAN": {"nearest_site_of_the_clean_cell_A": 1.92, "guest_to_neighbours_A": {"Mo": [2.21, 2.21, 2.56, 2.56, 2.56, 2.76]}, "guest_Voronoi_volume_A3": 12.6, "largest_move_of_the_host_A": 0.3, "guest_Bader_charge_e": 1.08, "segregation_energy_eV": -1.39}}, {"form": "in place of Mo, 1.2 Å from the plane (the tightest site)", "r²SCAN": {"site_without_the_guest": {"neighbours": "10 Mo at a mean 2.76 Å", "Voronoi_volume_A3": 15.4}, "guest_to_neighbours_A": {"Mo": [2.38, 2.38, 2.56, 2.56, 2.58, 2.78, 2.84, 2.86, 2.86, 2.88]}, "guest_Voronoi_volume_A3": 13.9, "largest_move_of_the_host_A": 0.27, "guest_Bader_charge_e": 0.89, "segregation_energy_eV": -1.1}}, {"form": "near a site of Mo, whose atom it has pushed into a hole, 2.7 Å from the plane", "r²SCAN": {"site_without_the_guest": {"neighbours": "13 Mo at a mean 2.93 Å", "Voronoi_volume_A3": 17.0}, "guest_to_the_pushed_atom_A": 2.21, "guest_off_that_site_A": 0.78, "guest_to_neighbours_A": {"Mo": [2.21, 2.21, 2.53, 2.57, 2.58]}, "guest_Voronoi_volume_A3": 12.8, "largest_move_of_the_host_but_for_the_pushed_atom_A": 0.23, "guest_Bader_charge_e": 1.06, "segregation_energy_eV": -0.92}}, {"form": "in place of Mo, 2.9 Å from the plane", "r²SCAN": {"site_without_the_guest": {"neighbours": "14 Mo at a mean 2.90 Å", "Voronoi_volume_A3": 15.7}, "guest_to_neighbours_A": {"Mo": [2.73, 2.74, 2.74, 2.75, 2.75, 2.76, 2.76, 2.76, 2.93, 2.93, 2.94, 3.12, 3.12, 3.13]}, "guest_Voronoi_volume_A3": 15.3, "largest_move_of_the_host_A": 0.11, "guest_Bader_charge_e": 0.73, "segregation_energy_eV": 0.17}}], "lowest_form": {"segregation_energy_eV": {"r²SCAN": -1.39, "PBEsol": -1.22, "RPBE": -1.2}, "agreement": "The methods agree on the sign. In r²SCAN, PBEsol and RPBE the boundary binds the guest. They span 0.19 eV, or 14% of the largest."}, "cohesion": {"method": "The cell is parted at the weakest cut that was found for the clean boundary (others may be as weak) by 13 Å of vacuum, with a dipole correction, and relaxed. The change in the work of separation is the guest's energy on the faces less that in its lowest form at the boundary (Rice and Wang's measure), so a positive one strengthens it and a negative one embrittles it. This is ideal brittle parting, with no plasticity, and it matters only as far as the guest gathers there. r²SCAN relaxed 4 of the potential's forms on the faces.", "lab_check": "This sort passed its lab check, of the sign of a guest's effect on cohesion in metals. Most of those measurements are loose, and the size of the change is unchecked.", "with_the_guest_in_its_lowest_form_on_or_just_under_either_face": {"form": "added, 0.6 Å beyond the outermost plane of a face", "r²SCAN": {"guest_to_neighbours_A": {"Mo": [2.28, 2.63, 2.63, 2.64, 2.85, 2.85, 2.85]}, "largest_move_of_the_host_A": 0.24, "guest_Bader_charge_e": 0.82, "change_in_work_function_eV": 0.19, "segregation_energy_eV": -1.02}, "change_in_work_of_separation_eV_per_guest": {"r²SCAN": 0.37, "PBEsol": 0.31, "RPBE": 0.38}, "at_this_coverage": {"r²SCAN": {"J_m2": 0.09, "percent_of_the_clean_work": 2.0}}, "agreement": "The methods agree on the sign. In r²SCAN, PBEsol and RPBE it raises the work of separation of the boundary. They span 0.07 eV, or 18% of the largest."}, "with_the_guest_left_where_that_cut_finds_it": "the same form"}, "structure": {"about": "The lowest form at the boundary, relaxed in r²SCAN, in Å, from the guest outwards. The boundary is normal to z.", "cell": [[8.912, 0.0, 0.0], [4.456, 7.718, 0.0], [0.0, 0.0, 27.811]], "atoms": "Be 0.00 0.00 0.00; Mo 0.05 -0.09 2.21; Mo -0.03 0.10 -2.21; Mo 0.01 -2.56 -0.01; Mo -2.21 1.28 0.01; Mo 2.22 1.28 0.00; Mo 0.04 2.46 1.25; Mo 2.17 -1.19 -1.24; Mo -2.23 -1.19 -1.23; Mo -2.16 -1.35 1.23; Mo 2.25 -1.35 1.22; Mo -0.03 2.63 -1.21; Mo -0.04 -2.50 -2.92; Mo -2.20 1.21 2.92; Mo 2.30 1.21 2.91; Mo 2.21 1.40 -2.91; Mo -2.28 1.40 -2.90; Mo 0.05 -2.69 2.90; Mo 0.05 2.50 3.84; Mo 2.21 -1.20 -3.84; Mo -2.28 -1.20 -3.83; Mo -2.20 -1.39 3.83; Mo 2.30 -1.39 3.83; Mo -0.04 2.70 -3.83; Mo -0.04 0.11 -4.77; Mo 0.05 -0.10 4.77; Mo 2.19 -3.77 -1.94; Mo -2.19 3.78 1.94; Mo -2.26 -3.77 -1.94; Mo 2.28 3.78 1.94; Mo -4.41 -0.08 1.94; Mo 4.43 0.09 -1.93; Mo -4.45 -2.57 0.00; Mo 4.50 2.49 1.22; Mo 4.42 2.66 -1.22; Mo -4.49 -2.47 -2.85; Mo -4.41 -2.66 2.85; Mo -0.04 -2.46 -5.62; Mo -2.18 1.19 5.62; Mo 2.28 1.19 5.62; Mo 2.19 1.40 -5.62; Mo -2.27 1.40 -5.62; Mo 0.05 -2.68 5.62; Mo 4.50 2.48 3.81; Mo 2.19 -3.75 -4.70; Mo -2.17 3.76 4.70; Mo 4.42 2.67 -3.81; Mo -2.27 -3.75 -4.70; Mo 2.28 3.76 4.70; Mo -4.41 -0.10 4.70; Mo 4.42 0.10 -4.70; Mo 0.05 2.47 6.53; Mo 2.19 -1.17 -6.53; Mo -2.27 -1.17 -6.53; Mo -2.18 -1.39 6.53; Mo 2.29 -1.39 6.53; Mo -0.04 2.69 -6.53; Mo 0.06 -0.11 7.45; Mo -0.04 0.12 -7.45; Mo -4.50 -2.46 -5.61; Mo -4.40 -2.67 5.61; Mo 4.51 2.47 6.52; Mo 4.42 2.69 -6.52; Mo 2.19 -3.74 -7.43; Mo -2.17 3.75 7.43; Mo -2.27 -3.74 -7.43; Mo 2.28 3.75 7.43; Mo -4.40 -0.11 7.43; Mo 4.41 0.12 -7.43; Mo -0.04 -2.45 -8.35; Mo -2.17 1.17 8.35; Mo 2.29 1.17 8.35; Mo 2.19 1.41 -8.35; Mo -2.27 1.41 -8.35; Mo 0.06 -2.69 8.35; Mo 0.06 2.46 9.25; Mo 2.19 -1.16 -9.25; Mo -2.28 -1.16 -9.25; Mo -2.17 -1.41 9.25; Mo 2.29 -1.41 9.25; Mo -0.05 2.70 -9.25; Mo -4.50 -2.45 -8.35; Mo -4.40 -2.69 8.35; Mo -0.04 0.12 -10.13; Mo 0.06 -0.11 10.13; Mo 4.51 2.45 9.25; Mo 4.41 2.70 -9.25; Mo 2.18 -3.74 -10.13; Mo -2.17 3.74 10.13; Mo -2.27 -3.74 -10.13; Mo 2.29 3.74 10.13; Mo -4.40 -0.11 10.13; Mo 4.41 0.12 -10.13; Mo -0.05 -2.44 -11.07; Mo -2.17 1.16 11.06; Mo 2.29 1.16 11.06; Mo 2.18 1.42 -11.06; Mo -2.28 1.42 -11.06; Mo 0.06 -2.70 11.07; Mo -4.50 -2.44 -11.07; Mo -4.39 -2.70 11.07; Mo 0.06 2.45 11.99; Mo 2.18 -1.16 -11.99; Mo -2.27 -1.16 -11.99; Mo -2.17 -1.41 11.99; Mo 2.29 -1.41 11.99; Mo -0.05 2.70 -11.99; Mo 0.06 -0.13 12.69; Mo -0.05 0.14 -12.69; Mo 4.51 2.45 11.99; Mo 4.41 2.70 -11.99; Mo -2.17 3.73 12.69; Mo 2.18 -3.72 -12.69; Mo -2.28 -3.72 -12.69; Mo 2.29 3.73 12.69; Mo -4.39 -0.13 12.69; Mo 4.41 0.14 -12.69; Mo 0.01 -2.57 -13.90; Mo -2.22 1.29 -13.90; Mo 2.24 1.29 -13.90; Mo -4.45 -2.57 -13.90"}, "notes_on_the_results": {"doubts": ["Some forms at the boundary were set aside, since their host stayed below the clean cell's energy without the guest. So that cell isn't its own lowest form."]}, "run_times": ["relaxations with the learned potential PET-MAD, which propose the guest's sites, 4 runs (120 to 128 atoms): 70 to 133 s each on 16 vCPUs (AMD EPYC, Intel Xeon).", "r²SCAN relaxation, 20 runs (119 to 129 atoms): 176 to 2,870 s each on 8 vCPUs (AMD EPYC, AMD EPYC 9755, Intel Xeon).", "r²SCAN single point, with a search for lower electronic states, in the DFT code, 8 runs (120 to 128 atoms): 340 to 1,698 s each on 16 vCPUs (AMD EPYC, Intel Xeon, Intel Xeon 6975P-C).", "PBEsol stresses of the perfect crystal, for its lattice, in the DFT code (1 atoms): 5 s on 16 vCPUs (AMD EPYC).", "PBEsol single point, with a search for lower electronic states, in the DFT code, 2 runs (128 atoms): 144 to 357 s each on 16 vCPUs (AMD EPYC, Intel Xeon).", "RPBE stresses of the perfect crystal, for its lattice, in the DFT code (1 atoms): 4 s on 16 vCPUs (AMD EPYC).", "RPBE single point, with a search for lower electronic states, in the DFT code, 2 runs (128 atoms): 100 to 156 s each on 16 vCPUs (AMD EPYC, Intel Xeon).", "r²SCAN single point, with a search for lower electronic states, in the DFT code, 2 runs (120 atoms): 47 to 62 s each on one H200.", "PBEsol single point, with a search for lower electronic states, in the DFT code, 2 runs (121 atoms): 26 to 33 s each on one H100.", "PBEsol single point, with a search for lower electronic states, in the DFT code, 2 runs (120 atoms): 24 s each on one H200.", "RPBE single point, with a search for lower electronic states, in the DFT code, 3 runs (120 to 121 atoms): 20 to 29 s each on one H100.", "RPBE single point, with a search for lower electronic states, in the DFT code (120 atoms): 23 s on one H200.", "r²SCAN relaxation, in which at least one calculation stopped for want of memory, 7 runs: 485 to 1,326 s each on 8 vCPUs (AMD EPYC, Intel Xeon).", "r²SCAN relaxation (120 atoms): 19 s on one H200.", "r²SCAN relaxation, 6 runs (119 to 121 atoms): 15 to 27 s each on one H100.", "r²SCAN single point, with a search for lower electronic states, in the DFT code, 2 runs (120 to 121 atoms): 74 to 81 s each on one H100."]}